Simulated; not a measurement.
{"formula": "RbCeP2S6", "space_group": "P2_1/c", "property": "Bader charges", "method": {"name": "r²SCAN+rVV10, with Bader's analysis of the density", "program": "our DFT code", "known_error": "In our tests on over 100 crystals, our DFT code's and VASP's mean charges of an element differed by 0.01 e in the median, and by about 0.3 e at most, in perchlorates, where our DFT code's match a calculation with all the electrons."}, "notes": ["Sites are numbered by element in the order of the structure's list, and are given only where an element's atoms differ by 0.05 e or more.", "A Bader charge is not an oxidation state: in a salt it's usually smaller, and in an alloy it also counts how the atoms share the space.", "Our own script averages the atoms' charges, and gives any maximum of the density on a bond between two like atoms of a non-metal or metalloid to those atoms.", "The remaining notes are on the crystal's structure and ground state.", "r²SCAN leaves the 4f electron of trivalent Ce at the Fermi level, which can make an insulator a metal. A partly filled 4f shell has several states in r²SCAN, and a calculation can end in one that is up to 0.1 eV per atom above the lowest.", "r²SCAN+rVV10 can choose the wrong magnetic order, or give one to a crystal that really has none."], "caution": "The crystal's structure or ground state is in some doubt; see the notes after the results.", "structure": {"cell": {"a": 12.224, "b": 7.477, "c": 11.408, "beta": 108.68}, "sites": [["Rb", "4e", 0.1195, 0.0783, 0.3692], ["Ce", "4e", 0.3556, 0.6047, 0.5998], ["P", "4e", 0.2181, 0.6234, 0.2762], ["P", "4e", 0.3317, 0.0996, 0.758], ["S", "4e", 0.1239, 0.529, 0.3771], ["S", "4e", 0.1386, 0.7148, 0.1036], ["S", "4e", 0.2302, 0.2153, 0.1467], ["S", "4e", 0.333, 0.69, 0.8697], ["S", "4e", 0.4112, 0.1864, 0.9335], ["S", "4e", 0.4471, 0.5208, 0.1874]], "relaxed_in": "r²SCAN+rVV10", "starting_structure": "a guess, made by putting other elements into another crystal's structure, and relaxing or resizing it with learned potentials"}, "values": {"mean_charges_e": {"Rb": 0.84, "Ce": 1.94, "P": 1.39, "S": -0.93}, "charges_of_unlike_sites_e": {"P1": 1.47, "P2": 1.31, "S1": -0.98, "S2": -0.93, "S3": -0.95, "S4": -0.94, "S5": -0.88, "S6": -0.88}, "mean_basin_volumes_Å3": {"Rb": 27.4, "Ce": 20.2, "P": 10.6, "S": 29.6}}, "ground_state": {"method": "r²SCAN+rVV10", "program": "our DFT code", "energy_above_hull_meV_per_atom": 0, "magnetic_order": "ferromagnetic", "kind_of_order_is_decided_in_this_method": false}, "notes_on_the_results": {"notes": ["The remaining notes are on the crystal's structure and ground state.", "The magnetic order is undecided, since the lowest states are too close to rank with confidence.", "Beside the open 4f shell of trivalent Ce, the gap in r²SCAN+rVV10 usually opens at the 4f levels, and one of this size was typically a third of HSE06's in our tests."]}, "run_times": {"this_property": ["Our DFT code, r²SCAN+rVV10 single point with Bader charges (40 atoms, 50 k-points, spin-polarised): 35 min on 16 vCPUs (Intel Xeon)."]}}